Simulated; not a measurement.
{"material": "R-3m KHoS₂(10-11) on Fd-3m Si(100)", "family": "junctions of semiconductors and insulators", "design": {"substrate": "Si", "film": "KHoS2", "fit": 1}, "method": "One abrupt interface between two stoichiometric slabs in vacuum, at 0 K, with the film strained to the substrate. Indices are on the axes of each space group's standard setting. Each crystal was relaxed beforehand in r²SCAN+rVV10 in VASP. The learned potential PET-MAD ranked its faces and endings, and with D3 chose the arrangement, and but for magnetic metals and some other magnets set the film's thinning and inner displacements and each slab's far face, which DFT holds as they are. r²SCAN+rVV10 in our DFT code (PAW, 480 eV, dipole correction) relaxed up to 6 Å on each side of the interface, and the same atoms of each slab alone, for up to three pairs of endings. The values are those of the pair with the highest work of separation less the cost of its two cuts, which is the potential's less what the bare slabs gain in DFT. A further search with PET-MAD and D3 then tried the film's other turns and mirror images, with the endings that had ranked first. The best placing of each was relaxed in the same way. They're ranked against single points of the first search's leading pair on that build. Another orientation is ranked by its joined cell's energy, as far as that holds with and without the change in the bare film's. A lead of under 0.05 J/m² counts as a tie, or under 0.2 where a cell has rearranged. Band edges are those of the unstrained bulk crystals in HSE06, plus any spin–orbit shift, lined up by the atoms' potentials in each slab's middle, and followed to the interface along any field there. The spin–orbit shifts of KHoS₂ are from r²SCAN in VASP.", "check_against_measurements": {"summary": "The valence offsets were compared with published measurements on 103 pairs, whatever face was measured, and the conduction offsets on 40, many of them derived from measured gaps. They were 0.91 and 0.93 eV off (root mean square). Half of the valence offsets were within 0.38 eV, but 19 missed by over 1 eV, and the worst by 3.9 eV. Sorted afterwards, those with a face that is said to be made neutral by a partly filled plane, or with a warning of a field, did no better than predicting no change, and those with a gap of over 6 eV were about 1.2 eV off. The work and the dipole are unchecked. About a fifth of the library was added after this comparison: most of its magnets, ordered alloys and semimetals, every crystal of over 24 atoms, and those with Pr, Nd or a noble gas.", "properties": {"valence offset": {"bar": "missed, with a mean error in a change of 0.92 eV, against a bar of 0.35 and 1.76 for predicting no change", "least_change_taken_as_resolved": "0.95 eV"}, "conduction offset": {"bar": "missed, with a mean error in a change of 0.70 eV, against a bar of 0.35 and 1.42 for predicting no change", "least_change_taken_as_resolved": "0.95 eV"}}}, "known_limit": "Our DFT code often warns that a k-mesh, which is shifted off Γ, lacks the crystal's symmetry. For 107 bulk crystals with that warning, the HSE06 gaps were within 0.1 eV of VASP's. Its effect on the slabs is untested.", "warnings": ["Nothing tests how far the two crystals would react in time, or whether this interface could be grown. Other faces, endings or oxygen contents can give very different values."], "caution": "Some of these results are doubtful; see the notes after them.", "substrate": {"formula": "Si", "space_group": "Fd-3m", "lattice_lengths_A": [5.431, 5.431, 5.431], "face": "(100)", "cells_in_the_ending": 1, "outer_planes_before_relaxing": "Si, Si at 1.4 Å, Si at 2.7 Å", "hse06_gap_eV": 1.12, "r2scan_rvv10_gap_without_spin_orbit_coupling_eV": 0.73, "spin_orbit_coupling_included": false, "bare_ionisation_energy_eV": 5.37, "bare_electron_affinity_eV": 4.26}, "film": {"formula": "KHoS2", "space_group": "R-3m", "lattice_lengths_A": [4.0, 4.0, 21.816], "face": "(10-11)", "cells_in_the_ending": 2, "outer_planes_before_relaxing": "K, S₂ at 0.8 Å, Ho₂ at 1.7 Å, S₂ at 2.6 Å", "on_the_relaxed_bare_face": "each element's outermost atom lies at a depth of 0.0 Å for K, 0.9 Å for S and 2.0 Å for Ho", "note": "The lattice lengths are the unstrained crystal's, and the bare levels the strained film's.", "hse06_gap_eV": 3.18, "r2scan_rvv10_gap_without_spin_orbit_coupling_eV": 2.61, "spin_orbit_coupling_included": true, "bare_ionisation_energy_eV": 5.02, "bare_electron_affinity_eV": 1.84}, "fit": "4 cells of KHoS₂(10-11) on 8 of Si(100), with [01-1-1] along [01-1], in 118.0 Å² and 248 atoms; the film is strained by +1.5% and −1.3% in the plane and +0.1% along its normal", "values": {"valence_offset_eV": -1.71, "conduction_offset_eV": 0.36, "work_of_separation_J_per_m2": 1.07, "shortest_distance_across_A": 2.19, "interface_dipole_eV": -2.06, "alignment": "straddling (type I), with the lower conduction edge in Si and the higher valence edge in Si"}, "standard_errors": {"work_of_separation_J_per_m2": 0.01, "valence_offset_eV": 0.07, "conduction_offset_eV": 0.07, "interface_dipole_eV": 0.05, "shortest_distance_across_A": 0.01}, "definitions": {"valence_offset_eV": "The film's valence edge less the substrate's.", "conduction_offset_eV": "The film's conduction edge less the substrate's.", "work_of_separation_J_per_m2": "The energy to part the interface into two relaxed slabs, with the film still strained.", "shortest_distance_across_A": "The shortest distance between an atom of the substrate and one of the film.", "interface_dipole_eV": "How far joining raises the film's levels against the substrate's, from where a common vacuum level puts them.", "standard_errors": "Rough allowances for tied endings, a field in a slab, charge in r²SCAN's bands or a semimetal's gap on the k-mesh. They aren't statistical, and leave out the method's own error."}, "search": ["the learned potential PET-MAD, with D3's dispersion, relaxed 32 placings in its first search and 32 more in its further one, and has a work of separation of 1.11 J/m² for the reported placing", "Si ends, before relaxing and in one cell of its face, in Si, Si at 1.4 Å, Si at 2.7 Å", "KHoS₂(10-11) is made neutral by a partly filled outer plane, and ends, before relaxing and in 2 cells of its face, in K, S₂ at 0.8 Å, Ho₂ at 1.7 Å, S₂ at 2.6 Å", "the far face of Si, away from the interface, is capped with hydrogen, which the count of atoms includes", "the potential has no spin, and was given Y in place of Ho"], "other_endings": ["in the same functional, on the earlier build, with the film's [01-1-1] along the substrate's [011], which ranks 0.05 J/m² behind: valence offset −1.84 eV, conduction offset +0.23 eV, dipole −2.15 eV and work of separation 1.05 J/m², with S–Si nearest across (its joined cell's furthest atom, of Si, moved 1.11 Å; less sure, for a rearranged bare slab)"], "bonding": "shortest distance across 2.19 Å (S–Si, the film's atom first); contacts within 1.17 times their covalent radii and 0.7 Å of both atoms' shortest: S–Si 3.4 per nm² at 2.19–2.23 Å, Ho–Si 4.2 per nm² at 2.90–3.51 Å, K–Si 6.8 per nm² at 2.97–3.61 Å", "structure": {"cell_A": [[0.0, -7.681, 0.0], [15.361, 3.84, 0.0], [0.0, 0.0, 60.48]], "symbols": "Si Si Si Si Si Si Si Si Si Si Si Si Si Si Si Si Si H H Si Si Si Si Si Si Si Si Si Si Si Si Si Si Si Si Si H H Si Si Si Si Si Si Si Si Si Si Si Si Si Si Si Si Si H H Si Si Si Si Si Si Si Si Si Si Si Si Si Si Si Si Si H H Si Si Si Si Si Si Si Si Si Si Si Si Si Si Si Si Si H H Si Si Si Si Si Si Si Si Si Si Si Si Si Si Si Si Si H H Si Si Si Si Si Si Si Si Si Si Si Si Si Si Si Si Si H H Si Si Si Si Si Si Si Si Si Si Si Si Si Si Si Si Si H H K S S Ho Ho S S K K S S Ho Ho S S K K S S Ho Ho S S K K S S Ho Ho S S K K S S Ho Ho S S K K S S Ho Ho S S K K S S Ho Ho S S K K S S Ho Ho S S K K S S Ho Ho S S K K S S Ho Ho S S K K S S Ho Ho S S K K S S Ho Ho S S K", "substrate_atoms": 152, "positions_from_the_learned_potential_A": [[1.92, -1.62, 9.28], [15.36, 1.9, 10.57], [0.0, -3.86, 11.93], [1.92, -3.84, 13.28], [1.92, -1.92, 14.64], [0.0, -1.92, 16.0], [-0.0, -3.84, 17.35], [1.92, -3.84, 18.71], [1.92, -1.92, 20.07], [0.0, -1.92, 21.43], [0.0, -3.84, 22.78], [1.92, -3.84, 24.14], [1.92, -1.92, 25.5], [0.01, -1.94, 26.92], [0.03, -3.8, 28.42], [2.08, -3.66, 29.75], [2.87, -1.54, 30.86], [1.91, -0.15, 9.06], [1.92, -2.18, 7.91], [1.92, -5.46, 9.28], [15.36, -1.94, 10.57], [0.0, -0.02, 11.93], [1.92, 0.0, 13.28], [1.92, -5.76, 14.64], [0.0, -5.76, 16.0], [0.0, 0.0, 17.35], [1.92, 0.0, 18.71], [1.92, -5.76, 20.07], [0.0, -5.76, 21.43], [0.0, 0.0, 22.78], [1.92, -0.0, 24.14], [1.92, -5.76, 25.5], [15.35, -1.92, 26.98], [15.35, 3.77, 28.35], [2.06, 0.23, 29.54], [2.54, -5.62, 30.98], [1.91, -3.99, 9.06], [1.92, -6.02, 7.91], [5.76, -1.62, 9.28], [3.84, -1.94, 10.57], [3.84, -3.86, 11.93], [5.76, -3.84, 13.28], [5.76, -1.92, 14.64], [3.84, -1.92, 16.0], [3.84, -3.84, 17.35], [5.76, -3.84, 18.71], [5.76, -1.92, 20.07], [3.84, -1.92, 21.43], [3.84, -3.84, 22.78], [5.76, -3.84, 24.14], [5.76, -1.92, 25.5], [3.84, -1.81, 26.78], [3.81, -3.67, 28.16], [5.65, -3.74, 29.6], [5.26, -1.66, 30.73], [5.75, -0.15, 9.06], [5.76, -2.18, 7.91], [5.76, -5.46, 9.28], [3.84, -5.79, 10.57], [3.84, -0.02, 11.93], [5.76, 0.0, 13.28], [5.76, -5.76, 14.64], [3.84, -5.76, 16.0], [3.84, 0.0, 17.35], [5.76, 0.0, 18.71], [5.76, -5.76, 20.07], [3.84, -5.76, 21.43], [3.84, -0.0, 22.78], [5.76, 0.0, 24.14], [5.76, -5.76, 25.5], [3.83, -5.61, 26.8], [3.84, 0.13, 28.03], [5.67, 0.23, 29.46], [5.05, -5.65, 30.9], [5.75, -3.99, 9.06], [5.76, -6.02, 7.91], [9.6, -1.62, 9.28], [7.68, -1.94, 10.57], [7.68, -3.86, 11.93], [9.6, -3.84, 13.28], [9.6, -1.92, 14.64], [7.68, -1.92, 16.0], [7.68, -3.84, 17.35], [9.6, -3.84, 18.71], [9.6, -1.92, 20.07], [7.68, -1.92, 21.43], [7.68, -3.84, 22.78], [9.6, -3.84, 24.14], [9.6, -1.92, 25.5], [7.67, -1.94, 26.91], [7.68, -3.85, 28.34], [9.71, -4.07, 29.61], [10.43, -2.08, 30.71], [9.6, -0.15, 9.06], [9.6, -2.18, 7.91], [9.6, 2.22, 9.28], [7.68, 1.9, 10.57], [7.68, -0.02, 11.93], [9.6, 0.0, 13.28], [9.6, 1.92, 14.64], [7.68, 1.92, 16.0], [7.68, 0.0, 17.35], [9.6, -0.0, 18.71], [9.6, 1.92, 20.07], [7.68, 1.92, 21.43], [7.68, -0.0, 22.78], [9.6, -0.0, 24.14], [9.6, 1.92, 25.5], [7.69, -5.75, 26.9], [7.7, -0.0, 28.28], [9.72, -0.11, 29.55], [10.02, 1.68, 31.02], [9.6, -3.99, 9.06], [9.6, 1.66, 7.91], [13.44, -1.62, 9.28], [11.52, -1.94, 10.57], [11.52, -3.86, 11.93], [13.44, -3.84, 13.28], [13.44, -1.92, 14.64], [11.52, -1.92, 16.0], [11.52, -3.84, 17.35], [13.44, -3.84, 18.71], [13.44, -1.92, 20.07], [11.52, -1.92, 21.43], [11.52, -3.84, 22.78], [13.44, -3.84, 24.14], [13.44, -1.92, 25.5], [11.52, -2.04, 26.79], [11.5, -3.99, 28.1], [13.28, -4.22, 29.58], [12.86, -2.2, 30.6], [13.44, -0.15, 9.06], [13.44, -2.18, 7.91], [13.44, 2.22, 9.28], [11.52, 1.9, 10.57], [11.52, -0.02, 11.93], [13.44, 0.0, 13.28], [13.44, 1.92, 14.64], [11.52, 1.92, 16.0], [11.52, 0.0, 17.35], [13.44, -0.0, 18.71], [13.44, 1.92, 20.07], [11.52, 1.92, 21.43], [11.52, 0.0, 22.78], [13.44, -0.0, 24.14], [13.44, 1.92, 25.5], [11.52, 1.8, 26.78], [11.53, -0.12, 28.09], [13.31, -0.1, 29.62], [12.46, 1.61, 31.11], [13.44, -3.99, 9.06], [13.44, 1.66, 7.91], [8.22, -0.89, 52.57], [5.79, -2.47, 51.68], [9.56, -3.48, 51.73], [11.2, 2.43, 50.65], [7.32, -4.34, 50.61], [8.81, 1.09, 49.94], [4.96, -5.56, 49.88], [6.24, -0.63, 49.15], [10.16, -1.62, 49.18], [3.72, -2.44, 48.16], [7.59, -3.4, 48.15], [9.07, 2.1, 47.34], [5.23, -4.6, 47.33], [6.74, 0.99, 46.41], [10.58, 0.03, 46.41], [4.2, -0.8, 45.6], [8.04, -1.76, 45.6], [9.35, -4.5, 44.8], [5.5, -3.54, 44.8], [7.01, -5.62, 43.89], [10.85, 1.1, 43.89], [4.68, 0.94, 42.98], [8.52, -0.02, 42.98], [9.82, -2.77, 42.18], [5.98, -1.81, 42.18], [7.28, -4.55, 41.38], [11.12, 2.17, 41.38], [4.95, -5.67, 40.47], [8.79, 1.05, 40.47], [10.3, -1.03, 39.56], [6.46, -0.07, 39.56], [7.76, -2.82, 38.76], [3.92, -1.86, 38.76], [5.22, -4.6, 37.96], [9.06, 2.12, 37.96], [10.57, 0.04, 37.05], [6.73, 0.98, 37.04], [8.24, -1.06, 36.0], [4.42, -0.16, 36.14], [5.63, -2.89, 35.28], [9.57, -3.78, 35.37], [10.8, 1.25, 34.64], [6.96, -5.6, 34.52], [8.59, 0.2, 33.53], [4.64, 0.92, 33.57], [6.19, -1.25, 32.69], [10.06, -1.99, 32.86], [7.66, -3.88, 32.12], [0.54, -6.65, 52.57], [13.47, 3.29, 51.68], [1.88, -1.56, 51.73], [3.52, -3.33, 50.65], [15.0, 1.42, 50.61], [1.13, -4.67, 49.94], [12.64, 0.2, 49.88], [13.92, -2.55, 49.15], [2.48, 0.3, 49.18], [11.4, -4.36, 48.16], [15.27, 2.36, 48.15], [1.39, -3.66, 47.34], [12.91, 1.16, 47.33], [14.42, -0.93, 46.41], [2.9, -5.73, 46.41], [11.88, -2.72, 45.6], [0.36, -7.52, 45.6], [1.66, -2.58, 44.8], [13.19, 2.22, 44.8], [14.69, 0.14, 43.89], [3.17, -4.66, 43.89], [12.36, -0.98, 42.98], [0.84, -5.78, 42.98], [2.14, -0.85, 42.18], [13.66, -3.73, 42.18], [14.96, 1.21, 41.38], [3.44, -3.59, 41.38], [12.63, 0.09, 40.47], [1.11, -4.71, 40.47], [2.62, -6.79, 39.56], [14.14, -1.99, 39.56], [0.08, -0.9, 38.76], [11.6, -3.78, 38.76], [12.9, 1.16, 37.96], [1.38, -3.64, 37.96], [2.9, -5.76, 37.05], [14.42, -0.91, 37.03], [0.55, -6.89, 36.03], [12.12, -1.95, 35.99], [13.33, 3.0, 35.03], [1.93, -2.0, 35.5], [3.19, -4.71, 34.55], [14.84, 0.21, 34.5], [0.96, -5.76, 33.58], [12.42, -0.57, 33.58], [13.86, -2.62, 32.54], [2.49, -0.78, 32.91], [15.31, 1.9, 31.9]], "relaxed_positions_A": [[1.92, -1.62, 9.28], [15.36, 1.9, 10.57], [0.0, -3.86, 11.93], [1.92, -3.84, 13.28], [1.92, -1.92, 14.64], [0.0, -1.92, 16.0], [0.0, -3.84, 17.35], [1.92, -3.84, 18.71], [1.92, -1.92, 20.07], [0.0, -1.92, 21.43], [0.0, -3.84, 22.78], [1.92, -3.84, 24.14], [1.92, -1.92, 25.5], [0.01, -1.94, 26.92], [0.04, -3.79, 28.42], [2.07, -3.66, 29.77], [2.88, -1.55, 30.87], [1.91, -0.15, 9.06], [1.92, -2.18, 7.91], [1.92, -5.46, 9.28], [15.36, -1.94, 10.57], [0.0, -0.02, 11.93], [1.92, 0.0, 13.28], [1.92, -5.76, 14.64], [0.0, -5.76, 16.0], [0.0, 0.0, 17.35], [1.92, 0.0, 18.71], [1.92, -5.76, 20.07], [0.0, -5.76, 21.43], [0.0, 0.0, 22.78], [1.92, 0.0, 24.14], [1.92, -5.76, 25.5], [15.35, -1.92, 26.99], [15.35, 3.78, 28.36], [2.05, 0.22, 29.56], [2.54, -5.63, 31.0], [1.91, -3.99, 9.06], [1.92, -6.02, 7.91], [5.76, -1.62, 9.28], [3.84, -1.94, 10.57], [3.84, -3.86, 11.93], [5.76, -3.84, 13.28], [5.76, -1.92, 14.64], [3.84, -1.92, 16.0], [3.84, -3.84, 17.35], [5.76, -3.84, 18.71], [5.76, -1.92, 20.07], [3.84, -1.92, 21.43], [3.84, -3.84, 22.78], [5.76, -3.84, 24.14], [5.76, -1.92, 25.5], [3.84, -1.82, 26.78], [3.82, -3.67, 28.18], [5.66, -3.76, 29.62], [5.27, -1.66, 30.74], [5.75, -0.15, 9.06], [5.76, -2.18, 7.91], [5.76, -5.46, 9.28], [3.84, -5.79, 10.57], [3.84, -0.02, 11.93], [5.76, 0.0, 13.28], [5.76, -5.76, 14.64], [3.84, -5.76, 16.0], [3.84, 0.0, 17.35], [5.76, 0.0, 18.71], [5.76, -5.76, 20.07], [3.84, -5.76, 21.43], [3.84, 0.0, 22.78], [5.76, 0.0, 24.14], [5.76, -5.76, 25.5], [3.83, -5.61, 26.81], [3.83, 0.12, 28.05], [5.66, 0.24, 29.47], [5.05, -5.65, 30.92], [5.75, -3.99, 9.06], [5.76, -6.02, 7.91], [9.6, -1.62, 9.28], [7.68, -1.94, 10.57], [7.68, -3.86, 11.93], [9.6, -3.84, 13.28], [9.6, -1.92, 14.64], [7.68, -1.92, 16.0], [7.68, -3.84, 17.35], [9.6, -3.84, 18.71], [9.6, -1.92, 20.07], [7.68, -1.92, 21.43], [7.68, -3.84, 22.78], [9.6, -3.84, 24.14], [9.6, -1.92, 25.5], [7.67, -1.93, 26.92], [7.69, -3.85, 28.35], [9.72, -4.07, 29.62], [10.43, -2.06, 30.72], [9.6, -0.15, 9.06], [9.6, -2.18, 7.91], [9.6, 2.22, 9.28], [7.68, 1.9, 10.57], [7.68, -0.02, 11.93], [9.6, 0.0, 13.28], [9.6, 1.92, 14.64], [7.68, 1.92, 16.0], [7.68, 0.0, 17.35], [9.6, 0.0, 18.71], [9.6, 1.92, 20.07], [7.68, 1.92, 21.43], [7.68, 0.0, 22.78], [9.6, 0.0, 24.14], [9.6, 1.92, 25.5], [7.69, -5.75, 26.91], [7.7, -0.0, 28.29], [9.7, -0.09, 29.56], [10.03, 1.69, 31.04], [9.6, -3.99, 9.06], [9.6, 1.66, 7.91], [13.44, -1.62, 9.28], [11.52, -1.94, 10.57], [11.52, -3.86, 11.93], [13.44, -3.84, 13.28], [13.44, -1.92, 14.64], [11.52, -1.92, 16.0], [11.52, -3.84, 17.35], [13.44, -3.84, 18.71], [13.44, -1.92, 20.07], [11.52, -1.92, 21.43], [11.52, -3.84, 22.78], [13.44, -3.84, 24.14], [13.44, -1.92, 25.5], [11.52, -2.03, 26.8], [11.5, -3.99, 28.1], [13.27, -4.22, 29.59], [12.88, -2.16, 30.6], [13.44, -0.15, 9.06], [13.44, -2.18, 7.91], [13.44, 2.22, 9.28], [11.52, 1.9, 10.57], [11.52, -0.02, 11.93], [13.44, 0.0, 13.28], [13.44, 1.92, 14.64], [11.52, 1.92, 16.0], [11.52, 0.0, 17.35], [13.44, 0.0, 18.71], [13.44, 1.92, 20.07], [11.52, 1.92, 21.43], [11.52, 0.0, 22.78], [13.44, 0.0, 24.14], [13.44, 1.92, 25.5], [11.52, 1.8, 26.78], [11.53, -0.12, 28.11], [13.32, -0.05, 29.62], [12.46, 1.66, 31.13], [13.44, -3.99, 9.06], [13.44, 1.66, 7.91], [8.22, -0.9, 52.55], [5.79, -2.48, 51.66], [9.56, -3.49, 51.71], [11.2, 2.43, 50.63], [7.32, -4.34, 50.59], [8.81, 1.09, 49.92], [4.96, -5.57, 49.86], [6.24, -0.64, 49.12], [10.16, -1.63, 49.16], [3.73, -2.45, 48.14], [7.59, -3.41, 48.13], [9.07, 2.09, 47.32], [5.23, -4.61, 47.31], [6.75, 0.99, 46.38], [10.59, 0.03, 46.38], [4.21, -0.8, 45.58], [8.05, -1.76, 45.58], [9.35, -4.51, 44.78], [5.51, -3.55, 44.78], [7.02, -5.63, 43.87], [10.86, 1.09, 43.87], [4.69, 0.93, 42.96], [8.53, -0.03, 42.96], [9.83, -2.77, 42.16], [5.99, -1.81, 42.16], [7.29, -4.56, 41.36], [11.13, 2.16, 41.36], [4.96, -5.68, 40.45], [8.8, 1.04, 40.45], [10.3, -1.04, 39.54], [6.46, -0.08, 39.54], [7.76, -2.82, 38.74], [3.92, -1.86, 38.74], [5.23, -4.61, 37.94], [9.07, 2.11, 37.94], [10.57, 0.04, 37.03], [6.74, 0.98, 37.02], [8.25, -1.06, 36.0], [4.43, -0.15, 36.14], [5.62, -2.89, 35.25], [9.56, -3.78, 35.35], [10.81, 1.24, 34.64], [6.97, -5.61, 34.53], [8.59, 0.2, 33.55], [4.64, 0.92, 33.57], [6.22, -1.23, 32.7], [10.09, -1.98, 32.88], [7.67, -3.87, 32.11], [0.54, -6.66, 52.55], [13.47, 3.28, 51.66], [1.88, -1.57, 51.71], [3.52, -3.33, 50.63], [15.0, 1.42, 50.59], [1.13, -4.67, 49.92], [12.64, 0.19, 49.86], [13.92, -2.56, 49.12], [2.48, 0.29, 49.16], [11.41, -4.37, 48.14], [15.27, 2.35, 48.13], [1.39, -3.67, 47.32], [12.91, 1.15, 47.31], [14.43, -0.93, 46.38], [2.91, -5.74, 46.38], [11.89, -2.72, 45.58], [0.37, -7.52, 45.58], [1.67, -2.59, 44.78], [13.19, 2.22, 44.78], [14.7, 0.13, 43.87], [3.18, -4.67, 43.87], [12.37, -0.99, 42.96], [0.85, -5.79, 42.96], [2.15, -0.85, 42.16], [13.67, -3.73, 42.16], [14.97, 1.2, 41.36], [3.45, -3.6, 41.36], [12.64, 0.08, 40.45], [1.12, -4.72, 40.45], [2.62, -6.8, 39.54], [14.14, -2.0, 39.54], [0.08, -0.9, 38.74], [11.6, -3.78, 38.74], [12.91, 1.15, 37.94], [1.39, -3.65, 37.94], [2.9, -5.76, 37.03], [14.43, -0.91, 37.01], [0.56, -6.88, 36.03], [12.13, -1.94, 35.99], [13.34, 3.01, 35.0], [1.93, -2.01, 35.5], [3.19, -4.72, 34.54], [14.85, 0.2, 34.5], [0.96, -5.78, 33.59], [12.43, -0.57, 33.6], [13.86, -2.61, 32.54], [2.5, -0.78, 32.93], [15.33, 1.9, 31.88]], "largest_force_eV_per_A": 0.039}, "notes_on_the_results": {"warnings": ["KHoS₂'s bare levels, and so the dipole, are those of its partly filled plane, and may be far from a real surface's. So may the line-up, where the crystals hardly bond.", "The 4f electrons of Ho are held in the core, as for a trivalent atom. The earlier build, which ran the first search's pairs and any first HSE06 run, had pslibrary's PAW files with an added f projector that was set by agreement with VASP.", "Another arrangement ties with the reported one, so its values could have come first.", "The comparison with measurements was made on an earlier build than this pair's runs, and wasn't repeated on theirs."]}, "run_times": ["structure search with the learned potential PET-MAD and D3 (248 atoms): 830 s on 16 vCPUs (AMD EPYC).", "r²SCAN+rVV10 potentials and edges of a bulk crystal in our DFT code, 2 runs (2 to 4 atoms): 5 to 6 s each on 16 vCPUs (AMD EPYC, Intel Xeon).", "HSE06 band edges of a bulk crystal in our DFT code (2 atoms): 6 s on 16 vCPUs (Intel Xeon).", "HSE06 band edges of a bulk crystal in our DFT code (4 atoms): 18 s on 16 vCPUs (AMD EPYC).", "r²SCAN+rVV10 relaxation of a slab in our DFT code, 3 runs (96 to 248 atoms): 92 to 430 s each on 16 vCPUs (AMD EPYC).", "r²SCAN+rVV10 single point of a slab in our DFT code, 3 runs (96 to 248 atoms): 79 to 424 s each on 16 vCPUs (AMD EPYC, Intel Xeon).", "structure search with the learned potential PET-MAD and D3 (248 atoms): 656 s on 16 vCPUs (AMD EPYC).", "r²SCAN+rVV10 single point of a slab in our DFT code, 2 runs (248 atoms): 109 to 420 s each on 32 vCPUs (AMD EPYC, Intel Xeon).", "r²SCAN+rVV10 single point of a slab in our DFT code, 4 runs (96 to 152 atoms): 52 to 159 s each on 16 vCPUs (AMD EPYC, Intel Xeon).", "potentials and band edges of a bulk crystal in our DFT code, in r²SCAN+rVV10, 2 runs (2 to 4 atoms): 4 to 6 s each on 16 vCPUs (AMD EPYC).", "r²SCAN+rVV10 relaxation of a slab in our DFT code (248 atoms): 744 s on 32 vCPUs (Intel Xeon).", "r²SCAN+rVV10 relaxation of a slab in our DFT code, 2 runs (96 to 152 atoms): 88 to 149 s each on 16 vCPUs (Intel Xeon).", "HSE06 band edges of Si, at listed points and over the zone, in our DFT code (2 atoms): 7 s on 16 vCPUs (AMD EPYC).", "HSE06 band edges of KHoS₂, at listed points and over the zone, in our DFT code (4 atoms): 15 s on 16 vCPUs (Intel Xeon)."]}